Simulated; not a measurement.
{"material": "F-43m BeSe(110) on Pnma BaCu₂S₂(001)", "family": "junctions of semiconductors and insulators", "design": {"substrate": "BaCu2S2", "film": "BeSe", "fit": 1}, "method": "One abrupt interface between two stoichiometric slabs in vacuum, at 0 K, with the film strained to the substrate. Indices are on the axes of each space group's standard setting. Each crystal was relaxed beforehand in r²SCAN+rVV10 in VASP. The learned potential PET-MAD ranked its faces and endings, and with D3 chose the arrangement, and but for magnetic metals and some other magnets set the film's thinning and inner displacements and each slab's far face, which DFT holds as they are. r²SCAN+rVV10 in our DFT code (PAW, 480 eV, dipole correction) relaxed up to 6 Å on each side of the interface, and the same atoms of each slab alone, for up to three pairs of endings. The values are those of the pair with the highest work of separation less the cost of its two cuts, which is the potential's less what the bare slabs gain in DFT. Band edges are those of the unstrained bulk crystals in HSE06, plus any spin–orbit shift from r²SCAN in VASP, lined up by the atoms' potentials in each slab's middle, and followed to the interface along any field there.", "check_against_measurements": {"summary": "The valence offsets were compared with published measurements on 103 pairs, whatever face was measured, and the conduction offsets on 40, many of them derived from measured gaps. They were 0.91 and 0.93 eV off (root mean square). Half of the valence offsets were within 0.38 eV, but 19 missed by over 1 eV, and the worst by 3.9 eV. Sorted afterwards, those with a face that is said to be made neutral by a partly filled plane, or with a warning of a field, did no better than predicting no change, and those with a gap of over 6 eV were about 1.2 eV off. The work and the dipole are unchecked. About a fifth of the library was added after this comparison: most of its magnets, ordered alloys and semimetals, every crystal of over 24 atoms, and those with Pr, Nd or a noble gas.", "properties": {"valence offset": {"bar": "missed, with a mean error in a change of 0.92 eV, against a bar of 0.35 and 1.76 for predicting no change", "least_change_taken_as_resolved": "0.95 eV"}, "conduction offset": {"bar": "missed, with a mean error in a change of 0.70 eV, against a bar of 0.35 and 1.42 for predicting no change", "least_change_taken_as_resolved": "0.95 eV"}}}, "known_limit": "Our DFT code often warns that a k-mesh, which is shifted off Γ, lacks the crystal's symmetry. For 107 bulk crystals with that warning, the HSE06 gaps were within 0.1 eV of VASP's. Its effect on the slabs is untested.", "warnings": ["Nothing tests how far the two crystals would react in time, or whether this interface could be grown. Other faces, endings or oxygen contents can give very different values."], "caution": "Some of these results are doubtful; see the notes after them.", "substrate": {"formula": "BaCu2S2", "space_group": "Pnma", "lattice_lengths_A": [9.189, 4.003, 10.32], "face": "(001)", "cells_in_the_ending": 1, "outer_planes_before_relaxing": "Cu, CuS at 0.7 Å, CuS at 1.6 Å, Cu at 2.3 Å", "on_the_relaxed_bare_face": "each element's outermost atom lies at a depth of 0.0 Å for Cu, 0.0 Å for S and 2.7 Å for Ba", "hse06_gap_eV": 2.03, "r2scan_rvv10_gap_without_spin_orbit_coupling_eV": 1.29, "spin_orbit_coupling_included": true, "bare_ionisation_energy_eV": 5.55, "bare_electron_affinity_eV": 3.52}, "film": {"formula": "BeSe", "space_group": "F-43m", "lattice_lengths_A": [5.156, 5.156, 5.156], "face": "(110)", "cells_in_the_ending": 1, "outer_planes_before_relaxing": "BeSe, BeSe at 1.8 Å", "on_the_relaxed_bare_face": "each element's outermost atom lies at a depth of 0.0 Å for Se and 0.6 Å for Be", "note": "The lattice lengths are the unstrained crystal's, and the bare levels the strained film's.", "hse06_gap_eV": 3.34, "r2scan_rvv10_gap_without_spin_orbit_coupling_eV": 3.06, "spin_orbit_coupling_included": true, "bare_ionisation_energy_eV": 6.36, "bare_electron_affinity_eV": 3.02}, "fit": "6 cells of BeSe(110) on 3 of BaCu₂S₂(001), with [001] along [1-10], in 110.3 Å² and 270 atoms; the film is strained by +0.9% and −3.0% in the plane and +1.0% along its normal", "values": {"valence_offset_eV": -0.82, "conduction_offset_eV": 0.48, "work_of_separation_J_per_m2": 0.73, "shortest_distance_across_A": 2.06, "interface_dipole_eV": -0.02, "alignment": "straddling (type I), with the lower conduction edge in BaCu₂S₂ and the higher valence edge in BaCu₂S₂"}, "standard_errors": {}, "definitions": {"valence_offset_eV": "The film's valence edge less the substrate's.", "conduction_offset_eV": "The film's conduction edge less the substrate's.", "work_of_separation_J_per_m2": "The energy to part the interface into two relaxed slabs, with the film still strained.", "shortest_distance_across_A": "The shortest distance between an atom of the substrate and one of the film.", "interface_dipole_eV": "How far joining raises the film's levels against the substrate's, from where a common vacuum level puts them."}, "search": ["the learned potential PET-MAD, with D3's dispersion, relaxed 48 placings of 3 pairs of endings, and has a work of separation of 0.83 J/m² for this one", "BaCu₂S₂ ends, before relaxing and in one cell of its face, in Cu, CuS at 0.7 Å, CuS at 1.6 Å, Cu at 2.3 Å", "BeSe ends, before relaxing and in one cell of its face, in BeSe, BeSe at 1.8 Å"], "other_endings": ["in the same DFT with BaCu₂S₂ ending in BaS, Cu at 0.7 Å, CuS at 1.4 Å, CuS at 2.3 Å, which ranks 0.25 J/m² behind: valence offset −2.02 eV, conduction offset −0.72 eV, dipole +0.90 eV and work of separation 0.45 J/m², with a bare ionisation energy of 3.44 eV for BaCu₂S₂ and Be–S nearest across (its joined cell's furthest atom, of Cu, moved 1.50 Å; less sure, for a rearranged joined cell)", "in the same DFT with BaCu₂S₂ ending in BaS, BaS at 1.7 Å, Cu at 2.3 Å, CuS at 3.0 Å, which ranks 0.26 J/m² behind: valence offset −1.66 eV, conduction offset −0.35 eV, dipole +1.57 eV and work of separation 0.47 J/m², with a bare ionisation energy of 3.13 eV for BaCu₂S₂ and Be–S nearest across (its joined cell's furthest atom, of Be, moved 0.74 Å)"], "bonding": "shortest distance across 2.06 Å (Be–S, the film's atom first); contacts within 1.17 times their covalent radii and 0.7 Å of both atoms' shortest: Be–S 2.7 per nm² at 2.06–2.08 Å, Se–Cu 7.2 per nm² at 2.36–2.77 Å, Be–Cu 1.8 per nm² at 2.41–2.53 Å", "structure": {"cell_A": [[4.003, 9.189, 0.0], [-12.009, 0.0, 0.0], [0.0, 0.0, 57.6]], "symbols": "S Ba Ba S Cu Cu S S Cu Cu S Ba Ba S Cu Cu S S Cu Cu S Ba Ba S Cu Cu S S Cu Cu S Ba Ba S Cu Cu S S Cu Cu S Ba Ba S Cu Cu S S Cu Cu S Ba Ba S Cu Cu S S Cu Cu S Ba Ba S Cu Cu S S Cu Cu S Ba Ba S Cu Cu S S Cu Cu S Ba Ba S Cu Cu S S Cu Cu S Ba Ba S Cu Cu S S Cu Cu S Ba Ba S Cu Cu S S Cu Cu S Ba Ba S Cu Cu S S Cu Cu S Ba Ba S Cu Cu S S Cu Cu S Ba Ba S Cu Cu S S Cu Cu S Ba Ba S Cu Cu S S Cu Cu Be Se Be Se Be Se Be Se Be Se Be Se Be Se Be Se Be Se Be Se Be Se Be Se Be Se Be Se Be Se Be Se Be Se Be Se Be Se Be Se Be Se Be Se Be Se Be Se Be Se Be Se Be Se Be Se Be Se Be Se Be Se Be Se Be Se Be Se Be Se Be Se Be Se Be Se Be Se Be Se Be Se Be Se Be Se Be Se Be Se Be Se Be Se Be Se Be Se Be Se Be Se Be Se Be Se Be Se Be Se Be Se Be Se Be Se Be Se Be Se", "substrate_atoms": 150, "positions_from_the_learned_potential_A": [[-5.01, 9.13, 7.2], [-7.01, 2.21, 7.33], [-7.01, 7.1, 8.56], [-5.0, 4.5, 8.7], [-5.0, 0.51, 9.42], [-7.0, 3.9, 10.02], [-7.0, 1.52, 10.16], [-5.0, 7.75, 10.89], [-5.0, 5.36, 10.91], [-7.0, 8.62, 11.69], [-7.0, 4.8, 12.23], [-5.0, 2.25, 12.34], [-5.0, 6.8, 13.82], [-7.01, 0.18, 13.92], [-7.01, 4.08, 14.49], [-5.0, 0.75, 15.2], [-5.0, 3.15, 15.23], [-7.01, 6.04, 16.07], [-7.01, 8.44, 16.1], [-5.0, 5.11, 16.81], [-5.0, 9.01, 17.38], [-7.01, 2.39, 17.47], [-7.01, 6.98, 18.98], [-5.0, 4.42, 19.08], [-5.0, 0.51, 19.65], [-7.01, 3.84, 20.36], [-7.01, 1.44, 20.39], [-5.0, 7.74, 21.23], [-5.0, 5.35, 21.26], [-7.01, 8.68, 21.97], [-7.01, 4.77, 22.54], [-5.0, 2.21, 22.63], [-5.0, 6.8, 24.14], [-7.01, 0.18, 24.24], [-7.01, 4.08, 24.81], [-5.0, 0.75, 25.52], [-5.0, 3.15, 25.55], [-7.01, 6.04, 26.39], [-7.01, 8.44, 26.42], [-5.01, 5.15, 27.03], [-5.01, 9.03, 27.73], [-6.95, 2.4, 28.06], [-7.0, 6.8, 29.31], [-4.8, 4.45, 29.2], [-5.18, 1.21, 31.02], [-8.21, 3.23, 31.55], [-7.41, 1.2, 31.11], [-5.48, 6.44, 31.91], [-5.25, 4.07, 31.34], [-6.86, 8.47, 31.9], [-1.0, 9.13, 7.2], [-3.01, 2.21, 7.33], [-3.0, 7.1, 8.56], [-1.0, 4.5, 8.7], [-1.0, 0.51, 9.42], [-3.0, 3.9, 10.02], [-3.0, 1.52, 10.16], [-1.0, 7.75, 10.89], [-1.0, 5.36, 10.91], [-3.0, 8.62, 11.69], [-3.0, 4.8, 12.23], [-1.0, 2.25, 12.34], [-1.0, 6.8, 13.82], [-3.0, 0.18, 13.92], [-3.0, 4.08, 14.49], [-1.0, 0.75, 15.2], [-1.0, 3.15, 15.23], [-3.0, 6.04, 16.07], [-3.0, 8.44, 16.1], [-1.0, 5.11, 16.81], [-1.0, 9.01, 17.38], [-3.0, 2.39, 17.47], [-3.0, 6.98, 18.98], [-1.0, 4.42, 19.08], [-1.0, 0.51, 19.65], [-3.0, 3.84, 20.36], [-3.0, 1.44, 20.39], [-1.0, 7.74, 21.23], [-1.0, 5.35, 21.26], [-3.0, 8.68, 21.97], [-3.0, 4.77, 22.54], [-1.0, 2.21, 22.63], [-1.0, 6.8, 24.14], [-3.0, 0.18, 24.24], [-3.0, 4.08, 24.81], [-1.0, 0.75, 25.52], [-1.0, 3.15, 25.55], [-3.0, 6.04, 26.39], [-3.0, 8.44, 26.42], [-1.01, 5.38, 27.32], [-1.02, 9.03, 27.63], [-3.05, 2.34, 27.62], [-2.93, 7.2, 29.55], [-0.83, 4.73, 29.64], [-1.13, 0.84, 29.81], [-2.8, 3.95, 30.27], [-3.06, 1.76, 30.56], [-0.54, 8.18, 31.57], [-0.24, 5.62, 31.61], [-4.38, 8.52, 32.09], [3.0, 9.13, 7.2], [-11.01, 2.21, 7.33], [1.0, 7.1, 8.56], [-9.0, 4.5, 8.7], [-9.0, 0.51, 9.42], [1.0, 3.9, 10.02], [-11.01, 1.52, 10.16], [3.0, 7.75, 10.89], [-9.01, 5.36, 10.91], [1.0, 8.62, 11.69], [1.0, 4.8, 12.23], [-9.01, 2.25, 12.34], [-9.01, 6.8, 13.82], [-11.01, 0.18, 13.92], [1.0, 4.08, 14.49], [-9.01, 0.75, 15.2], [-9.01, 3.15, 15.23], [1.0, 6.04, 16.07], [1.0, 8.44, 16.1], [-9.01, 5.11, 16.81], [3.0, 9.01, 17.38], [1.0, 2.39, 17.47], [1.0, 6.98, 18.98], [-9.01, 4.42, 19.08], [-9.01, 0.51, 19.65], [1.0, 3.84, 20.36], [-11.01, 1.44, 20.39], [3.0, 7.74, 21.23], [-9.01, 5.35, 21.26], [1.0, 8.68, 21.97], [1.0, 4.77, 22.54], [-9.01, 2.21, 22.63], [-9.01, 6.8, 24.14], [-11.01, 0.18, 24.24], [1.0, 4.08, 24.81], [-9.01, 0.75, 25.52], [-9.01, 3.15, 25.55], [1.0, 6.04, 26.39], [1.0, 8.44, 26.42], [-9.01, 5.1, 27.12], [3.03, 9.05, 27.67], [0.99, 2.43, 27.74], [1.14, 7.22, 29.26], [-9.06, 4.41, 29.45], [-9.23, 0.58, 29.9], [1.05, 3.64, 30.63], [-11.16, 1.36, 30.71], [3.07, 7.58, 31.84], [-9.4, 5.38, 31.54], [-2.41, 0.08, 31.92], [-6.77, 7.82, 49.84], [-5.51, 6.16, 50.4], [-5.95, 5.1, 48.49], [-10.13, 0.12, 48.41], [-6.62, 8.15, 46.57], [-5.47, 6.24, 46.6], [-5.96, 5.09, 44.76], [-10.14, 0.12, 44.76], [-6.62, 8.16, 42.92], [-5.47, 6.25, 42.92], [-5.96, 5.09, 41.08], [-10.14, 0.12, 41.08], [-6.62, 8.16, 39.23], [-5.47, 6.25, 39.23], [-5.97, 5.08, 37.41], [-10.12, 0.12, 37.43], [-6.65, 8.12, 35.65], [-5.52, 6.23, 35.58], [-5.9, 5.27, 33.6], [-10.1, 0.21, 33.93], [-8.77, 3.22, 49.84], [-7.51, 1.57, 50.4], [-7.95, 0.51, 48.49], [-8.13, 4.71, 48.41], [-8.62, 3.56, 46.57], [-7.47, 1.64, 46.6], [-7.96, 0.5, 44.76], [-8.13, 4.71, 44.76], [-8.62, 3.56, 42.92], [-7.47, 1.65, 42.92], [-7.96, 0.5, 41.08], [-8.13, 4.71, 41.08], [-8.62, 3.56, 39.23], [-7.47, 1.65, 39.23], [-7.94, 0.5, 37.44], [-8.15, 4.72, 37.38], [-8.6, 3.6, 35.52], [-7.4, 1.73, 35.62], [-7.95, 0.28, 34.21], [-8.09, 4.62, 33.58], [-2.1, 0.16, 49.84], [3.17, 7.69, 50.4], [2.72, 6.64, 48.49], [-1.46, 1.65, 48.41], [-1.95, 0.49, 46.57], [3.21, 7.77, 46.6], [2.72, 6.63, 44.76], [-1.46, 1.65, 44.76], [-1.95, 0.5, 42.92], [3.21, 7.78, 42.92], [2.72, 6.63, 41.08], [-1.46, 1.65, 41.08], [-1.95, 0.5, 39.23], [3.21, 7.78, 39.23], [2.72, 6.64, 37.39], [-1.46, 1.63, 37.4], [-1.96, 0.49, 35.55], [3.19, 7.76, 35.52], [2.72, 6.6, 33.66], [-1.48, 1.62, 33.67], [-0.1, 4.75, 49.84], [1.17, 3.1, 50.4], [0.72, 2.04, 48.49], [0.54, 6.24, 48.41], [0.05, 5.09, 46.57], [1.2, 3.17, 46.6], [0.72, 2.03, 44.76], [0.54, 6.25, 44.76], [0.05, 5.09, 42.92], [1.21, 3.18, 42.92], [0.72, 2.03, 41.08], [0.54, 6.25, 41.08], [0.05, 5.09, 39.23], [1.21, 3.18, 39.23], [0.71, 2.0, 37.45], [0.53, 6.27, 37.41], [0.03, 5.06, 35.64], [1.23, 3.21, 35.64], [0.57, 1.85, 34.16], [0.54, 6.07, 33.78], [-5.43, 1.69, 49.84], [-4.17, 0.03, 50.4], [-0.61, 8.17, 48.49], [-4.8, 3.18, 48.41], [-5.29, 2.02, 46.57], [-4.13, 0.11, 46.6], [-0.62, 8.16, 44.76], [-4.8, 3.18, 44.76], [-5.29, 2.03, 42.92], [-4.13, 0.12, 42.92], [-0.62, 8.16, 41.08], [-4.8, 3.18, 41.08], [-5.29, 2.03, 39.23], [-4.13, 0.12, 39.23], [-0.61, 8.19, 37.36], [-4.79, 3.17, 37.37], [-5.24, 2.04, 35.49], [-4.13, 0.1, 35.43], [-0.66, 7.97, 33.61], [-4.8, 3.24, 33.56], [-3.43, 6.29, 49.84], [-2.17, 4.63, 50.4], [-2.61, 3.57, 48.49], [-2.8, 7.78, 48.41], [-3.29, 6.62, 46.57], [-2.13, 4.7, 46.6], [-2.62, 3.56, 44.76], [-2.8, 7.78, 44.76], [-3.29, 6.63, 42.92], [-2.13, 4.71, 42.92], [-2.62, 3.56, 41.08], [-2.8, 7.78, 41.08], [-3.29, 6.63, 39.23], [-2.13, 4.71, 39.23], [-2.62, 3.54, 37.44], [-2.79, 7.79, 37.42], [-3.36, 6.62, 35.63], [-2.14, 4.72, 35.61], [-2.73, 3.32, 34.1], [-2.83, 7.69, 33.82]], "relaxed_positions_A": [[-5.01, 9.13, 7.2], [-7.01, 2.21, 7.33], [-7.01, 7.1, 8.56], [-5.0, 4.5, 8.7], [-5.0, 0.51, 9.42], [-7.0, 3.9, 10.02], [-7.0, 1.52, 10.16], [-5.0, 7.75, 10.89], [-5.0, 5.36, 10.91], [-7.0, 8.62, 11.69], [-7.0, 4.8, 12.23], [-5.0, 2.25, 12.34], [-5.0, 6.8, 13.82], [-7.01, 0.18, 13.92], [-7.01, 4.08, 14.49], [-5.0, 0.75, 15.2], [-5.0, 3.15, 15.23], [-7.01, 6.04, 16.07], [-7.01, 8.44, 16.1], [-5.0, 5.11, 16.81], [-5.0, 9.01, 17.38], [-7.01, 2.39, 17.47], [-7.01, 6.98, 18.98], [-5.0, 4.42, 19.08], [-5.0, 0.51, 19.65], [-7.01, 3.84, 20.36], [-7.01, 1.44, 20.39], [-5.0, 7.74, 21.23], [-5.0, 5.35, 21.26], [-7.01, 8.68, 21.97], [-7.01, 4.77, 22.54], [-5.0, 2.21, 22.63], [-5.0, 6.8, 24.14], [-7.01, 0.18, 24.24], [-7.01, 4.08, 24.81], [-5.0, 0.75, 25.52], [-5.0, 3.15, 25.55], [-7.01, 6.04, 26.39], [-7.01, 8.44, 26.42], [-5.0, 5.09, 27.04], [-5.02, 9.01, 27.73], [-6.95, 2.38, 28.04], [-7.0, 6.8, 29.32], [-4.81, 4.46, 29.25], [-5.23, 0.92, 30.82], [-8.17, 3.25, 31.57], [-7.41, 1.19, 31.12], [-5.45, 6.53, 31.88], [-5.13, 3.36, 31.19], [-6.81, 8.51, 31.87], [-1.0, 9.13, 7.2], [-3.01, 2.21, 7.33], [-3.0, 7.1, 8.56], [-1.0, 4.5, 8.7], [-1.0, 0.51, 9.42], [-3.0, 3.9, 10.02], [-3.0, 1.52, 10.16], [-1.0, 7.75, 10.89], [-1.0, 5.36, 10.91], [-3.0, 8.62, 11.69], [-3.0, 4.8, 12.23], [-1.0, 2.25, 12.34], [-1.0, 6.8, 13.82], [-3.0, 0.18, 13.92], [-3.0, 4.08, 14.49], [-1.0, 0.75, 15.2], [-1.0, 3.15, 15.23], [-3.0, 6.04, 16.07], [-3.0, 8.44, 16.1], [-1.0, 5.11, 16.81], [-1.0, 9.01, 17.38], [-3.0, 2.39, 17.47], [-3.0, 6.98, 18.98], [-1.0, 4.42, 19.08], [-1.0, 0.51, 19.65], [-3.0, 3.84, 20.36], [-3.0, 1.44, 20.39], [-1.0, 7.74, 21.23], [-1.0, 5.35, 21.26], [-3.0, 8.68, 21.97], [-3.0, 4.77, 22.54], [-1.0, 2.21, 22.63], [-1.0, 6.8, 24.14], [-3.0, 0.18, 24.24], [-3.0, 4.08, 24.81], [-1.0, 0.75, 25.52], [-1.0, 3.15, 25.55], [-3.0, 6.04, 26.39], [-3.0, 8.44, 26.42], [-1.0, 5.31, 27.28], [-1.03, 9.01, 27.63], [-3.05, 2.33, 27.62], [-2.96, 7.14, 29.51], [-0.83, 4.71, 29.63], [-1.13, 0.8, 29.83], [-2.77, 3.9, 30.28], [-3.12, 1.7, 30.55], [-0.56, 8.06, 31.57], [-0.21, 5.59, 31.64], [-4.35, 8.51, 32.04], [3.0, 9.13, 7.2], [-11.01, 2.21, 7.33], [1.0, 7.1, 8.56], [-9.0, 4.5, 8.7], [-9.0, 0.51, 9.42], [1.0, 3.9, 10.02], [-11.01, 1.52, 10.16], [3.0, 7.75, 10.89], [-9.01, 5.36, 10.91], [1.0, 8.62, 11.69], [1.0, 4.8, 12.23], [-9.01, 2.25, 12.34], [-9.01, 6.8, 13.82], [-11.01, 0.18, 13.92], [1.0, 4.08, 14.49], [-9.01, 0.75, 15.2], [-9.01, 3.15, 15.23], [1.0, 6.04, 16.07], [1.0, 8.44, 16.1], [-9.01, 5.11, 16.81], [3.0, 9.01, 17.38], [1.0, 2.39, 17.47], [1.0, 6.98, 18.98], [-9.01, 4.42, 19.08], [-9.01, 0.51, 19.65], [1.0, 3.84, 20.36], [-11.01, 1.44, 20.39], [3.0, 7.74, 21.23], [-9.01, 5.35, 21.26], [1.0, 8.68, 21.97], [1.0, 4.77, 22.54], [-9.01, 2.21, 22.63], [-9.01, 6.8, 24.14], [-11.01, 0.18, 24.24], [1.0, 4.08, 24.81], [-9.01, 0.75, 25.52], [-9.01, 3.15, 25.55], [1.0, 6.04, 26.39], [1.0, 8.44, 26.42], [-9.01, 5.07, 27.1], [3.03, 9.04, 27.67], [0.98, 2.4, 27.75], [1.13, 7.21, 29.25], [-9.05, 4.39, 29.43], [-9.25, 0.54, 29.94], [1.07, 3.64, 30.67], [-11.18, 1.39, 30.72], [3.08, 7.58, 31.87], [-9.35, 5.39, 31.47], [-2.42, 0.06, 31.9], [-6.77, 7.86, 49.89], [-5.51, 6.2, 50.44], [-5.95, 5.15, 48.53], [-10.14, 0.16, 48.46], [-6.62, 8.19, 46.61], [-5.47, 6.28, 46.64], [-5.96, 5.14, 44.8], [-10.14, 0.16, 44.8], [-6.62, 8.2, 42.96], [-5.47, 6.29, 42.96], [-5.96, 5.14, 41.12], [-10.14, 0.16, 41.12], [-6.62, 8.2, 39.28], [-5.47, 6.29, 39.28], [-5.97, 5.12, 37.43], [-10.13, 0.16, 37.48], [-6.65, 8.18, 35.68], [-5.52, 6.29, 35.6], [-5.87, 5.39, 33.57], [-10.13, 0.25, 33.95], [-8.77, 3.27, 49.89], [-7.51, 1.61, 50.44], [-7.95, 0.55, 48.53], [-8.13, 4.76, 48.46], [-8.63, 3.6, 46.61], [-7.47, 1.69, 46.64], [-7.96, 0.54, 44.8], [-8.14, 4.76, 44.8], [-8.63, 3.61, 42.96], [-7.47, 1.7, 42.96], [-7.96, 0.54, 41.12], [-8.14, 4.76, 41.12], [-8.63, 3.61, 39.28], [-7.47, 1.7, 39.28], [-7.94, 0.55, 37.46], [-8.15, 4.76, 37.42], [-8.6, 3.64, 35.53], [-7.4, 1.78, 35.64], [-7.99, 0.36, 34.19], [-8.07, 4.68, 33.59], [-2.1, 0.2, 49.89], [3.17, 7.73, 50.44], [2.72, 6.68, 48.53], [-1.46, 1.69, 48.46], [-1.95, 0.54, 46.61], [3.2, 7.81, 46.64], [2.72, 6.67, 44.8], [-1.46, 1.7, 44.8], [-1.95, 0.54, 42.96], [3.21, 7.82, 42.96], [2.72, 6.67, 41.12], [-1.46, 1.7, 41.12], [-1.95, 0.54, 39.28], [3.21, 7.82, 39.28], [2.71, 6.68, 37.42], [-1.47, 1.67, 37.43], [-1.96, 0.53, 35.57], [3.19, 7.79, 35.56], [2.73, 6.62, 33.68], [-1.5, 1.66, 33.69], [-0.1, 4.8, 49.89], [1.17, 3.14, 50.44], [0.72, 2.08, 48.53], [0.54, 6.29, 48.46], [0.05, 5.13, 46.61], [1.2, 3.22, 46.64], [0.71, 2.08, 44.8], [0.54, 6.29, 44.8], [0.05, 5.14, 42.96], [1.2, 3.23, 42.96], [0.71, 2.08, 41.12], [0.54, 6.29, 41.12], [0.05, 5.14, 39.28], [1.2, 3.23, 39.28], [0.71, 2.05, 37.48], [0.53, 6.31, 37.45], [0.03, 5.1, 35.67], [1.23, 3.25, 35.67], [0.56, 1.91, 34.16], [0.54, 6.1, 33.82], [-5.44, 1.73, 49.89], [-4.17, 0.08, 50.44], [-0.61, 8.21, 48.53], [-4.8, 3.23, 48.46], [-5.29, 2.07, 46.61], [-4.14, 0.15, 46.64], [-0.62, 8.2, 44.8], [-4.8, 3.23, 44.8], [-5.29, 2.08, 42.96], [-4.13, 0.16, 42.96], [-0.62, 8.2, 41.12], [-4.8, 3.23, 41.12], [-5.29, 2.08, 39.28], [-4.13, 0.16, 39.28], [-0.62, 8.24, 37.38], [-4.79, 3.21, 37.4], [-5.23, 2.11, 35.48], [-4.13, 0.15, 35.46], [-0.68, 7.98, 33.63], [-4.8, 3.36, 33.58], [-3.43, 6.33, 49.89], [-2.17, 4.67, 50.44], [-2.62, 3.62, 48.53], [-2.8, 7.82, 48.46], [-3.29, 6.66, 46.61], [-2.13, 4.75, 46.64], [-2.62, 3.61, 44.8], [-2.8, 7.82, 44.8], [-3.29, 6.67, 42.96], [-2.13, 4.76, 42.96], [-2.62, 3.61, 41.12], [-2.8, 7.82, 41.12], [-3.29, 6.67, 39.28], [-2.13, 4.76, 39.28], [-2.63, 3.58, 37.47], [-2.8, 7.83, 37.46], [-3.37, 6.67, 35.66], [-2.15, 4.76, 35.65], [-2.73, 3.37, 34.11], [-2.85, 7.76, 33.87]], "largest_force_eV_per_A": 0.05}, "notes_on_the_results": {"warnings": ["The joined cell has rearranged, moving an atom of Cu in BaCu₂S₂ by 2.0 Å, and another search could end elsewhere.", "The crystals have begun to react or mix, and the values include that. These atoms have lost at least half of their shortest bonds to their own crystal, and are bonded to the other: 1 S of BaCu₂S₂ (from Cu to Be)."]}, "run_times": ["structure search with the learned potential PET-MAD and D3 (270 atoms): 808 s on 16 vCPUs (AMD EPYC).", "r²SCAN+rVV10 potentials and edges of a bulk crystal in our DFT code, 2 runs (2 to 20 atoms): 5 to 8 s each on 16 vCPUs (AMD EPYC, Intel Xeon).", "HSE06 band edges of a bulk crystal in our DFT code (20 atoms): 9 s on 60 vCPUs (AMD EPYC).", "HSE06 band edges of a bulk crystal in our DFT code (2 atoms): 9 s on 16 vCPUs (AMD EPYC).", "r²SCAN+rVV10 relaxation of a slab in our DFT code, 7 runs (120 to 270 atoms): 60 to 1,163 s each on 16 vCPUs (AMD EPYC, Intel Xeon).", "r²SCAN+rVV10 single point of a slab in our DFT code, 7 runs (120 to 270 atoms): 54 to 459 s each on 16 vCPUs (AMD EPYC)."]}